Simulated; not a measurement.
{"property": "ideal tensile strength", "host": "Si2N2O", "host_structure": "sinoite", "load": "tension along [0 0 1]", "series": ["Ideal strengths of sinoite Si2N2O", "The ideal strength of sinoite crystals in tension along [0 0 1]"], "definition": "The crystal is stretched along [0 0 1], which is z, with its atoms and the other five stresses relaxed. The x axis is along [1 0 0]. The ideal strength is the first peak of the true stress against the engineering strain, along a path that keeps the cell's periodicity and the symmetry that the load leaves. It is an upper bound for a crystal with no defects, and real ones usually fail far below it.", "method": "r²SCAN, PBEsol and RPBE each relaxed the crystal and followed its own path, in VASP 6.6.1 (a patched build), in a cell of 10 atoms with 192 k-points and Gaussian smearing of 0.07 eV. All values are from plane waves to 600 eV and the PAW datasets Si, N_GW_new and O_GW_new. Stresses were corrected for the basis's Pulay stress. An optimiser of ours relaxed whatever the load's symmetry leaves free, until what was left should change the stress by about 1% or 0.02 GPa, though a point, even the peak, can be some 6% high where the crystal is about to give way. The highest point was then nudged, within that symmetry, and relaxed again more tightly. A fall of under 2% or 0.03 GPa isn't counted as a peak. The peak is the highest calculated point, so its strain can be off by half a step, and its stress can be about 2% low. HSE06 is a single point at r²SCAN's peak, on 32 k-points. Its stress is the slope of its energy along that path, with r²SCAN's change to the finer mesh added, so it only estimates its own peak. The runs had no spin. r²SCAN's path was tested near its highest stress, and further back if it was unstable there. The test took the phonons by finite displacements (Phonopy), at the 2 wavevectors of a supercell of 20 atoms with 24 k-points, and long waves in every direction from the elastic constants under that stress. It misses instabilities at other wavevectors, and any that has healed by that strain. Wavevectors are in the conventional cell's reciprocal vectors. Gaps are those on the k-mesh. There is no spin–orbit coupling, zero-point motion or temperature.", "known_errors": "On the cases calculated so far, the main method missed its check against published measurements, most of them taken from abstracts or at second hand: the limit in tension should be at least the strength of the best whiskers, nanowires and sheets, and was 2.4 times that at the median of 31 axes. But it was over 10% below in 5, mostly fcc metals along [1 1 0], whose measurements are themselves doubtful. Over all, the order was right in 84% of the pairs whose measurements differ by over 30%. In a sample of cases, a finer k-mesh with less smearing moved most peaks by under 1%, but several metals' by up to 7%. Where a curve pauses, the mesh can also decide whether that pause counts as the first peak, and so change the value severalfold. Single points in a second code, our DFT code, on the same structures gave most peak stresses within 2%, and all over 1 GPa within 6%. Where PBEsol's peak was estimated in the same way as HSE06's, as a test, it missed that functional's own by 1% at the median, but by over 10% in a few cases.", "peak_stress_GPa": {"r2SCAN": 48.8, "PBEsol": 46.6, "RPBE": 41.8, "HSE06": 50.2}, "agreement": "The methods span 8.4 GPa, or 18% of their mean size.", "strain_at_the_peak_percent": {"r2SCAN": 20.0, "PBEsol": 21.0, "RPBE": 20.0}, "how_the_path_ends": {"r2SCAN, PBEsol and RPBE": "The stress passes through a smooth peak."}, "earlier_instability": "In r²SCAN no tested phonon or long wave is clearly unstable at a strain of 17.5%, where the stress is 97% of its highest.", "peak_stress_over_modulus_under_this_load_r2SCAN": 0.147, "unstrained_crystal": {"space_group": "Cmc2_1 (36)", "conventional_cell_to_which_the_indices_refer": {"r2SCAN": {"a_ang": 8.882, "b_ang": 5.498, "c_ang": 4.854}, "PBEsol": {"a_ang": 8.926, "b_ang": 5.519, "c_ang": 4.867}, "RPBE": {"a_ang": 9.003, "b_ang": 5.574, "c_ang": 4.921}}, "modulus_under_this_load_from_the_elastic_constants_r2SCAN_GPa": 331, "the_same_from_a_parabola_through_the_path's_first_three_points_r2SCAN_GPa": 334, "structure_r2SCAN": {"cell_ang": [[4.441, -2.749, 0.0], [4.441, 2.749, 0.0], [0.0, 0.0, 4.854]], "atoms_ang": ["Si 1.570 0.829 1.367", "Si 7.312 -0.829 3.794", "Si 1.570 -0.829 3.794", "Si 7.312 0.829 1.367", "N 1.937 0.683 3.041", "N 6.945 -0.683 0.614", "N 1.937 -0.683 0.614", "N 6.945 0.683 3.041", "O 4.441 -1.585 1.114", "O 4.441 1.585 3.541"]}}, "path_r2SCAN": {"columns": ["strain_percent", "stress_GPa", "energy_meV_per_atom", "volume_change_percent", "strain_along_x_percent", "strain_along_y_percent", "the_Si–N_bond_that_stretches_most_ang", "gap_eV"], "rows": ["0.0 | 0.0 | 0.0 | 0.0 | 0.0 | 0.0 | 1.72 | 5.64", "1.0 | 3.33 | 1.2 | 0.8 | -0.1 | -0.1 | 1.727 | 5.56", "2.5 | 8.29 | 7.6 | 1.9 | -0.4 | -0.2 | 1.737 | 5.42", "5.0 | 16.4 | 30.2 | 3.9 | -0.8 | -0.3 | 1.758 | 5.15", "7.5 | 24.2 | 67.3 | 5.7 | -1.3 | -0.3 | 1.783 | 4.81", "10.0 | 31.5 | 117.8 | 7.5 | -1.9 | -0.4 | 1.813 | 4.42", "12.5 | 38.0 | 180.4 | 9.4 | -2.5 | -0.3 | 1.848 | 3.98", "15.0 | 43.4 | 253.4 | 11.0 | -3.3 | -0.2 | 1.89 | 3.5", "17.5 | 47.3 | 334.0 | 12.5 | -4.3 | 0.0 | 1.943 | 3.02", "20.0 | 48.8 | 419.0 | 14.2 | -5.0 | 0.2 | 2.011 | 2.53", "22.5 | 47.9 | 504.2 | 15.5 | -6.1 | 0.4 | 2.091 | 2.02", "25.0 | 44.3 | 584.6 | 17.3 | -6.7 | 0.7 | 2.184 | 1.66"]}, "tests_of_stability_r2SCAN": {"columns": ["strain_percent", "lowest_phonon", "stiffness_of_the_softest_long_wave_GPa"], "rows": ["17.5 | 3.44 THz at Γ | 45.3"]}, "path_PBEsol_strain_percent_and_stress_GPa": "0.0 0.0; 1.0 3.0; 2.5 7.5; 5.0 14.9; 7.5 22.2; 10.0 29.1; 12.5 35.3; 15.0 40.5; 17.5 44.4; 20.0 46.5; 21.0 46.6; 22.5 46.3; 25.0 43.4", "path_RPBE_strain_percent_and_stress_GPa": "0.0 0.0; 1.0 3.02; 2.5 7.55; 5.0 14.9; 7.5 22.0; 10.0 28.5; 12.5 34.1; 15.0 38.6; 17.5 41.3; 20.0 41.8; 21.2 41.2; 22.5 39.9", "at_the_highest_stress_r2SCAN": {"space_group": "Cmc2_1 (36)", "stresses_xx_yy_zz_yz_xz_xy_GPa_tension_positive": [0.08, 0.07, 48.8, 0.0, 0.0, 0.0], "bonds_in_the_cell_with_their_lengths_unstrained_and_here_ang": ["4 Si–N: 1.72 to 2.01", "4 Si–N: 1.72 to 1.75", "4 Si–N: 1.73 to 1.75", "4 Si–O: 1.63 to 1.62"], "structure": {"cell_ang": [[4.219, -2.753, 0.0], [4.219, 2.753, 0.0], [0.0, 0.0, 5.824]], "atoms_ang": ["Si 1.605 0.728 1.564", "Si 6.832 -0.728 4.476", "Si 1.605 -0.728 4.476", "Si 6.832 0.728 1.564", "N 2.063 0.671 3.522", "N 6.374 -0.671 0.610", "N 2.063 -0.671 0.610", "N 6.374 0.671 3.522", "O 4.219 -1.984 1.745", "O 4.219 1.984 4.657"]}}, "gaps_there_on_HSE06's_mesh_eV": {"HSE06": 3.46, "r2SCAN": 2.53}, "run_times": ["r²SCAN relaxation of the crystal, in VASP (10 atoms): 195 s on 32 vCPUs (AMD EPYC).", "r²SCAN relaxations along the path, in VASP (10 atoms): 669 s on 32 vCPUs (AMD EPYC).", "HSE06 single point at the peak, in VASP (10 atoms): 209 s on 32 vCPUs (AMD EPYC).", "r²SCAN single point at the peak, in VASP (10 atoms): 16 s on 32 vCPUs (AMD EPYC).", "r²SCAN phonons and stiffness of the unstrained crystal, in VASP (20 atoms): 1,104 s on 32 vCPUs (AMD EPYC).", "r²SCAN phonons and stiffness of the strained crystal, in VASP (20 atoms): 940 s on 32 vCPUs (Intel Xeon).", "PBEsol relaxation of the crystal, in VASP (10 atoms): 74 s on 32 vCPUs (AMD EPYC).", "PBEsol relaxations along the path, in VASP (10 atoms): 275 s on 32 vCPUs (AMD EPYC).", "RPBE relaxation of the crystal, in VASP (10 atoms): 69 s on 32 vCPUs (AMD EPYC).", "RPBE relaxations along the path, in VASP (10 atoms): 351 s on 32 vCPUs (Intel Xeon)."]}